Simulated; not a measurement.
{"formula": "BaNiGa4", "space_group": "Pmma", "property": "plasma frequency and Fermi velocity", "method": {"name": "r²SCAN", "program": "The DFT code and BoltzTraP2 26.3.1", "known_error": "In our tests on 28 metals, its plasma frequencies missed the measured ones by 13% in the median and were mostly too high, most of all in the magnets Fe and FeSn, at 1.7 and 2.6 times the measured."}, "notes": ["BoltzTraP2 interpolated the bands from 1020 irreducible k-points. The sums over the Fermi surface are at 300 K, without spin–orbit coupling. The plasma frequency is Drude's, unscreened. All electrons are taken to have one mean free path λ, which isn't calculated. Correlations that make electrons heavier are left out."], "values": {"plasma_frequency_eV": 4.11, "rms_fermi_velocity_1e5_m_per_s": 6.46, "resistivity_times_mean_free_path_1e-16_ohm_m2": 19.8, "lowest_plasma_frequency_eV": 3.69, "highest_plasma_frequency_eV": 4.46, "resistivity_times_mean_free_path_along_best_axis_1e-16_ohm_m2": 18.2, "resistivity_times_mean_free_path_along_worst_axis_1e-16_ohm_m2": 21.8}, "structure": {"cell": {"a": 7.752, "b": 3.98, "c": 7.921}, "sites": [["Ba", "2e", 0.25, 0, 0.4072], ["Ni", "2e", 0.25, 0, 0.8467], ["Ga", "2a", 0, 0, 0], ["Ga", "2f", 0.25, 0.5, 0.0602], ["Ga", "4j", 0.0739, 0.5, 0.748]], "relaxed_in": "r²SCAN", "starting_structure": "a guess, made by putting other elements into a known structure and scaling its cell"}, "ground_state": {"method": "r²SCAN", "program": "dft", "energy_above_hull_meV_per_atom": 71, "magnetic_order": "none"}, "notes_on_the_results": {"notes": ["The plasma frequency is 4.46 eV along b, 4.14 along a and 3.69 along c, with a root mean square of 4.11. On their own k-mesh, these sums have 0.32 states per eV and atom at the Fermi level.", "The resistivity times λ is 18.2 × 10⁻¹⁶ Ω m² along b, 19.7 along a and 21.8 along c, with a harmonic mean of 19.8."]}, "run_times": {"this_property": ["r²SCAN single point with band energies, 7 runs (12 atoms, 192 k-points): from 6 s (bands at 63 k-points) to 37 s (bands at 320 k-points) on 16 vCPUs, summing to 2.5 min.", "BoltzTraP2, band interpolation and Boltzmann transport, 4 runs (12 atoms, 6 bands): from 5 s (63 irreducible k-points) to 12 s (1,020 irreducible k-points) on 4 vCPUs (AMD EPYC), summing to 31 s.", "Together these used 43 vCPU-minutes."]}}